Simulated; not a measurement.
{"formula": "Sr6(Te2O6)(TeO3)2Br4", "space_group": "C2/m", "property": "Bader charges", "method": {"name": "r²SCAN, with Bader's analysis of the density", "program": "our DFT code", "known_error": "In our tests on over 100 crystals, our DFT code's and VASP's mean charges of an element differed by 0.01 e in the median, and by about 0.3 e at most, in perchlorates, where our DFT code's match a calculation with all the electrons."}, "notes": ["A Bader charge is not an oxidation state: in a salt it's usually smaller, and in an alloy it also counts how the atoms share the space.", "Our own script averages the atoms' charges, and gives any maximum of the density on a bond between two like atoms of a non-metal or metalloid to those atoms.", "The values leave out spin–orbit coupling.", "The remaining notes are on the crystal's structure and ground state.", "The gap in r²SCAN is typically 20 to 30% too narrow, by our tests."], "values": {"mean_charges_e": {"Sr": 1.65, "Te": 2.26, "Br": -0.8, "O": -1.31}, "mean_basin_volumes_Å3": {"Sr": 17.7, "Te": 20.0, "Br": 37.5, "O": 15.4}}, "structure": {"cell": {"a": 16.952, "b": 5.713, "c": 11.195, "beta": 106.2}, "sites": [["Sr", "4i", 0.02, 0, 0.1861], ["Sr", "4i", 0.2562, 0, 0.2124], ["Sr", "4i", 0.3323, 0, 0.6068], ["Te", "4i", 0.1231, 0, 0.5712], ["Te", "4i", 0.3972, 0, 0.9442], ["Br", "4i", 0.1795, 0, 0.8996], ["Br", "4i", 0.468, 0, 0.2999], ["O", "4g", 0, 0.2862, 0], ["O", "4i", 0.1044, 0, 0.4], ["O", "8j", 0.1358, 0.27, 0.184], ["O", "8j", 0.2004, 0.2425, 0.6005]], "relaxed_in": "r²SCAN", "starting_structure": "a guess, made by putting other elements into another crystal's structure, and relaxing or resizing it with learned potentials"}, "ground_state": {"method": "r²SCAN", "program": "our DFT code", "energy_above_hull_meV_per_atom": 0, "magnetic_order": "none"}, "run_times": {"this_property": ["Our DFT code, r²SCAN single point with Bader charges (26 atoms, 100 k-points): 38 s on 16 vCPUs (Intel Xeon)."]}}